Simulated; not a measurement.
{"formula": "CuGa5S8", "space_group": "C2", "property": "Raman spectrum", "method": {"name": "harmonic modes at Γ, from force constants, Born charges and Raman tensors by perturbation theory in r²SCAN, with Placzek's formula for a powder's areas at 532 nm and 300 K, off resonance", "program": "The DFT code, with our own scripts for the modes, their symmetries and their areas", "known_error": "In our tests on 40 insulators, half of 110 measured Raman lines were met within 1.4%, and nine in ten within 7%; the line of largest area was the one that is measured strongest in 8 of 10 crystals (whose spectra we took from memory), and no efficiency was set against a measured one."}, "notes": ["Strongest means of largest area. Widths aren't calculated, and a narrow line may stand taller.", "Only a few kinds of bond are examined in naming a mode's motion, so it may also stretch others.", "Copper's filled 3d levels lie too high in r²SCAN, which often makes the gap far too narrow, so the electrons' response may be several times too large.", "Stability away from Γ wasn't calculated.", "The remaining notes are on the crystal's structure and ground state.", "r²SCAN puts Cu's and Ag's filled d levels too high, so such a compound's gap is typically 0.6 to 1.1 eV too narrow, and can close."], "caution": "Some of these results are doubtful; see the notes after them.", "structure": {"cell": {"a": 7.456, "b": 10.42, "c": 7.452, "beta": 90.22}, "sites": [["Cu", "2a", 0, 0, 0], ["Ga", "2a", 0, 0.5124, 0], ["Ga", "2b", 0, 0.5002, 0.5], ["Ga", "2b", 0, 0.9876, 0.5], ["Ga", "4c", 0.2368, 0.7505, 0.2433], ["S", "4c", 0.0011, 0.3717, 0.2482], ["S", "4c", 0.012, 0.8708, 0.7521], ["S", "4c", 0.2472, 0.1271, 0.4948], ["S", "4c", 0.2471, 0.1297, 0.006]], "relaxed_in": "r²SCAN", "starting_structure": "a guess, made by putting other elements into another crystal's structure, and relaxing or resizing it with learned potentials"}, "values": {"lines_allowed_by_symmetry": 39, "strongest_line_cm-1": 369, "strongest_line_percent_of_area": 17, "strongest_line_efficiency_1e-9_per_cm_per_sr": 840, "total_efficiency_1e-9_per_cm_per_sr": 4900, "lines": [{"frequency_cm-1": 63, "symmetry": "A", "area_percent_of_strongest": 1, "kinetic_energy_and_motion": "Ga 56%, S 29%, Cu 15%"}, {"frequency_cm-1": 71, "symmetry": "B", "area_percent_of_strongest": 3, "kinetic_energy_and_motion": "Ga 41%, Cu 34%, S 25%"}, {"frequency_cm-1": 80, "symmetry": "B", "area_percent_of_strongest": 1, "kinetic_energy_and_motion": "Cu 42%, Ga 36%, S 22%"}, {"frequency_cm-1": 89, "symmetry": "A", "area_percent_of_strongest": 1, "kinetic_energy_and_motion": "Ga 52%, S 44%"}, {"frequency_cm-1": 92, "symmetry": "B", "area_percent_of_strongest": 3, "kinetic_energy_and_motion": "Ga 60%, S 30%"}, {"frequency_cm-1": 101, "symmetry": "A", "area_percent_of_strongest": 4, "kinetic_energy_and_motion": "Cu 42%, Ga 34%, S 24%"}, {"frequency_cm-1": 108, "symmetry": "B", "area_percent_of_strongest": 7, "kinetic_energy_and_motion": "Ga 52%, S 28%, Cu 20%"}, {"frequency_cm-1": 112, "symmetry": "B", "area_percent_of_strongest": 2, "kinetic_energy_and_motion": "Ga 62%, S 27%"}, {"frequency_cm-1": 119, "symmetry": "A", "area_percent_of_strongest": 3, "kinetic_energy_and_motion": "Ga 77%, S 22%"}, {"frequency_cm-1": 123, "symmetry": "A", "area_percent_of_strongest": 3, "kinetic_energy_and_motion": "Ga 53%, S 45%"}, {"frequency_cm-1": 128, "symmetry": "B", "area_percent_of_strongest": 11, "kinetic_energy_and_motion": "Ga 61%, S 29%"}, {"frequency_cm-1": 134, "symmetry": "B", "area_percent_of_strongest": 10, "kinetic_energy_and_motion": "Ga 64%, S 30%"}, {"frequency_cm-1": 152, "symmetry": "B", "area_percent_of_strongest": 4, "kinetic_energy_and_motion": "Ga 68%, S 31%"}, {"frequency_cm-1": 169, "symmetry": "A", "area_percent_of_strongest": 2, "kinetic_energy_and_motion": "Ga 63%, S 37%"}, {"frequency_cm-1": 179, "symmetry": "B", "area_percent_of_strongest": 9, "kinetic_energy_and_motion": "Ga 62%, S 36%"}, {"frequency_cm-1": 224, "symmetry": "A", "area_percent_of_strongest": 43, "kinetic_energy_and_motion": "S 59%, Cu 23%, Ga 18%; stretches Cu–S"}, {"frequency_cm-1": 226, "symmetry": "B", "area_percent_of_strongest": 28, "kinetic_energy_and_motion": "S 69%, Cu 22%; stretches Cu–S"}, {"frequency_cm-1": 228, "symmetry": "A", "area_percent_of_strongest": 90, "kinetic_energy_and_motion": "S 98%"}, {"frequency_cm-1": 228, "symmetry": "B", "area_percent_of_strongest": 37, "kinetic_energy_and_motion": "S 71%, Cu 22%; stretches Cu–S"}, {"frequency_cm-1": 253, "symmetry": "A", "area_percent_of_strongest": 57, "kinetic_energy_and_motion": "S 71%, Ga 28%"}, {"frequency_cm-1": 264, "symmetry": "B", "area_percent_of_strongest": 4, "kinetic_energy_and_motion": "S 64%, Ga 36%; stretches Ga–S"}, {"frequency_cm-1": 267, "symmetry": "B", "area_percent_of_strongest": 6, "kinetic_energy_and_motion": "S 57%, Ga 43%; stretches Ga–S"}, {"frequency_cm-1": 281, "symmetry": "A", "area_percent_of_strongest": 12, "kinetic_energy_and_motion": "S 59%, Ga 40%"}, {"frequency_cm-1": 300, "symmetry": "B", "area_percent_of_strongest": 1, "kinetic_energy_and_motion": "S 72%, Ga 28%; stretches Ga–S"}, {"frequency_cm-1": 312, "symmetry": "A", "area_percent_of_strongest": 10, "kinetic_energy_and_motion": "S 86%; stretches Ga–S"}, {"frequency_cm-1": 313, "symmetry": "B", "area_percent_of_strongest": 6, "kinetic_energy_and_motion": "S 73%, Ga 27%; stretches Ga–S"}, {"frequency_cm-1": 325, "symmetry": "A", "area_percent_of_strongest": 8, "kinetic_energy_and_motion": "S 85%, Ga 15%; stretches Ga–S"}, {"frequency_cm-1": 328, "symmetry": "B", "area_percent_of_strongest": 3, "kinetic_energy_and_motion": "S 84%, Ga 16%; stretches Ga–S"}, {"frequency_cm-1": 331, "symmetry": "B", "area_percent_of_strongest": 2, "kinetic_energy_and_motion": "S 84%, Ga 16%; stretches Ga–S"}, {"frequency_cm-1": 334, "symmetry": "A", "area_percent_of_strongest": 8, "kinetic_energy_and_motion": "S 91%; stretches Ga–S"}, {"frequency_cm-1": 345, "symmetry": "A", "area_percent_of_strongest": 13, "kinetic_energy_and_motion": "S 83%, Ga 17%; stretches Ga–S"}, {"frequency_cm-1": 352, "symmetry": "B", "area_percent_of_strongest": 5, "kinetic_energy_and_motion": "S 73%, Ga 26%; stretches Ga–S"}, {"frequency_cm-1": 362, "symmetry": "A", "area_percent_of_strongest": 34, "kinetic_energy_and_motion": "S 84%, Ga 16%; stretches Ga–S"}, {"frequency_cm-1": 367, "symmetry": "B", "area_percent_of_strongest": 7, "kinetic_energy_and_motion": "S 67%, Ga 33%; stretches Ga–S"}, {"frequency_cm-1": 369, "symmetry": "A", "area_percent_of_strongest": 100, "kinetic_energy_and_motion": "S 83%, Ga 17%; stretches Ga–S"}, {"frequency_cm-1": 373, "symmetry": "A", "area_percent_of_strongest": 24, "kinetic_energy_and_motion": "S 83%, Ga 17%; stretches Ga–S"}, {"frequency_cm-1": 381, "symmetry": "B", "area_percent_of_strongest": 5, "kinetic_energy_and_motion": "S 75%, Ga 25%; stretches Ga–S"}, {"frequency_cm-1": 386, "symmetry": "B", "area_percent_of_strongest": 6, "kinetic_energy_and_motion": "S 77%, Ga 23%; stretches Ga–S"}, {"frequency_cm-1": 387, "symmetry": "A", "area_percent_of_strongest": 9, "kinetic_energy_and_motion": "S 80%, Ga 20%; stretches Ga–S"}], "optical_modes_by_where_symmetry_allows_them": {"Raman and infrared": "18A + 21B"}, "mean_electronic_permittivity": 6.15}, "ground_state": {"method": "r²SCAN", "program": "dft", "energy_above_hull_meV_per_atom": 0, "magnetic_order": "none"}, "notes_on_the_results": {"notes": ["The line at 228 cm⁻¹ is 90% as strong as the strongest, so a small error could make them change places.", "In the vibration at 369 cm⁻¹, with the largest move of an atom taken as 0.1 Å, the first-order changes of length include −0.06 to +0.09 Å for Ga–S (2.24 to 2.36 Å long, and changing most at 2.25) and −0.08 to −0.01 Å for Cu–S (2.29 Å long).", "For the three strongest lines, the sites with at least 15% of the kinetic energy are: S4 (53%) and S1 (27%) in the A line at 369 cm⁻¹; S2 (39%), S4 (26%), S1 (17%) and S3 (17%) in the A line at 228 cm⁻¹; S3 (36%) and S2 (19%) in the A line at 253 cm⁻¹. An element's sites are numbered in the structure's order.", "With a least direct gap of only 1.23 eV in r²SCAN, the Raman strengths are rough, and in our test a gap of 1.2 eV gave ZnO the wrong strongest line. They grow fast as a gap narrows, so any error in the gap shows in them, and a laser of 2.33 eV that is near the real gap, or above it, gives other strengths, by resonance.", "Polar modes are given at their transverse frequencies, with only the Raman area that is scattered within about 15 cm⁻¹ of those. Their longitudinal and oblique waves scatter at other frequencies, up to 409 cm⁻¹, and are left out of the lines, the total and the shares."]}, "run_times": {"this_property": ["r²SCAN DFPT Γ-point phonons, permittivity and Born charges with their ground state (14 atoms, 72 k-points, further k-points of its own for the field's response): 73 s on 16 vCPUs (AMD EPYC).", "r²SCAN DFPT Raman tensors and χ⁽²⁾ with their ground state (14 atoms, 48 k-points, 294-point k-mesh for the density and further k-points of its own for the field's response): 9.9 min on 16 vCPUs (Intel Xeon).", "Together these used 3.0 vCPU-hours."]}}